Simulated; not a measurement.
{"formula": "AgSe2Cl", "space_group": "P2_1/c", "property": "Bader charges", "method": {"name": "r²SCAN+rVV10, with Bader's analysis of the density", "program": "our DFT code", "known_error": "In our tests on over 100 crystals, our DFT code's and VASP's mean charges of an element differed by 0.01 e in the median, and by about 0.3 e at most, in perchlorates, where our DFT code's match a calculation with all the electrons."}, "notes": ["Sites are numbered by element in the order of the structure's list, and are given only where an element's atoms differ by 0.05 e or more.", "A Bader charge is not an oxidation state: in a salt it's usually smaller, and in an alloy it also counts how the atoms share the space.", "Our own script averages the atoms' charges, and gives any maximum of the density on a bond between two like atoms of a non-metal or metalloid to those atoms.", "The remaining notes are on the crystal's structure and ground state.", "r²SCAN+rVV10 puts Cu's and Ag's filled d levels too high, so such a compound's gap is typically 0.6 to 1.1 eV too narrow, and can close."], "caution": "The crystal's structure or ground state is in some doubt; see the notes after the results.", "values": {"mean_charges_e": {"Ag": 0.49, "Se": 0.06, "Cl": -0.6}, "charges_of_unlike_sites_e": {"Se1": 0.11, "Se2": 0.01}, "mean_basin_volumes_Å3": {"Ag": 20.6, "Se": 25.1, "Cl": 28.6}}, "structure": {"cell": {"a": 8.386, "b": 4.308, "c": 12.564, "beta": 118.94}, "sites": [["Ag", "4e", 0.1881, 0.0445, 0.2599], ["Se", "4e", 0.3004, 0.0089, 0.6536], ["Se", "4e", 0.4658, 0.6498, 0.3541], ["Cl", "4e", 0.1152, 0.1633, 0.9068]], "relaxed_in": "r²SCAN+rVV10", "starting_structure": "a guess, made by putting other elements into another crystal's structure, and relaxing or resizing it with learned potentials"}, "ground_state": {"method": "r²SCAN+rVV10", "program": "our DFT code", "energy_above_hull_meV_per_atom": 24, "magnetic_order": "none"}, "notes_on_the_results": {"notes": ["The remaining notes are on the crystal's structure and ground state.", "The crystal's relaxation moved far from the starting structure."]}, "run_times": {"this_property": ["Our DFT code, r²SCAN+rVV10 single point with Bader charges (16 atoms, 100 k-points): 21 s on 16 vCPUs (Intel Xeon)."]}}